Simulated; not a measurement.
{"formula": "Sn5Po6", "space_group": "C2/m", "property": "orbital make-up of the electronic states", "method": {"name": "r²SCAN+rVV10, with Löwdin's projections of the states", "program": "our DFT code", "known_error": "In our tests on 61 crystals, our DFT code and VASP agreed within 0.05 eV on a centre and 1 point on a share nine times in ten, but another choice of orbitals often changes a share by 10 to 60% of itself, and typically moves a centre by 0.1 eV, or by 0.3 for an early metal's d and 0.7 for a metal's p."}, "notes": ["Our DFT code projects the states on free atoms' orbitals, made orthogonal by Löwdin's method, and our own script averages over energy, so counts and shares are approximate.", "A shell's centre is the mean energy of the middle 80% of its filled states, over all its element's atoms, and its marks are the means around their 10% and 90% points. Its count includes its share of the bonds, so a formally empty shell has one too.", "Energies are from the Fermi level, and states are counted down to −17 eV. A shell may have gaps between its marks, so its centre is a mean and needn't be a level. Weight in a distant band can pull a mark far out, and the centre too.", "Densities of states are of both spins, and are converged to about 5%, except beside narrow peaks and in dips. Those at the Fermi level are averaged over about 0.1 eV, so beside a steep edge they take in its tail.", "The rest of the states lies in shells that aren't named, such as most elements' outer s, or in no orbital, as between the atoms.", "These states are calculated without spin–orbit coupling, which would split Po 6p and Sn 5p.", "The remaining notes are on the crystal's structure and ground state.", "Nearly all the compounds of Po from which the hull is built are copies of like elements' compounds, so a missing competing phase is likelier than usual."], "caution": "The crystal's structure or ground state is in some doubt; see the notes after the results.", "values": {"filled_shells": {"Sn 5s": {"electrons_per_atom": 1.8, "centre_eV": -6.56, "lower_mark_eV": -8.8, "upper_mark_eV": -1.2}, "Sn 5p": {"electrons_per_atom": 2.1, "centre_eV": -3.3, "lower_mark_eV": -10.3, "upper_mark_eV": -1.1}, "Po 6p": {"electrons_per_atom": 4.1, "centre_eV": -2.54, "lower_mark_eV": -6.1, "upper_mark_eV": -0.7}}, "states_at_the_fermi_level_per_eV_per_atom": 0.6, "mean_states_per_eV_per_atom_in_ranges_from_the_fermi_level": {"−1.5 to 0 eV": 0.61, "−0.3 to 0 eV": 0.59, "0 to 0.3 eV": 0.51, "0 to 1.5 eV": 0.3}, "shares_at_the_fermi_level_percent": {"Po 6p": 64, "Sn 5s": 20, "Sn 5p": 12, "the rest": 3}, "states_at_the_fermi_level_per_eV_per_atom_of_its_element": {"Sn 5s": 0.26, "Sn 5p": 0.16, "Po 6p": 0.7}}, "structure": {"cell": {"a": 7.64, "b": 13.566, "c": 7.775, "beta": 110.97}, "sites": [["Sn", "2a", 0, 0, 0], ["Sn", "4g", 0, 0.3125, 0], ["Sn", "4h", 0, 0.1557, 0.5], ["Po", "4i", 0.2638, 0, 0.7608], ["Po", "8j", 0.2325, 0.3403, 0.7343]], "relaxed_in": "r²SCAN+rVV10", "starting_structure": "a guess, made by putting other elements into another crystal's structure, with its cell estimated from like compounds, by learned potentials and a fit to DFT's volumes"}, "ground_state": {"method": "r²SCAN+rVV10", "program": "our DFT code", "energy_above_hull_meV_per_atom": 23, "magnetic_order": "none"}, "notes_on_the_results": {"notes": ["Within 1.5 eV of the Fermi level the density of states, per eV and atom and averaged over about 0.1 eV, is highest (0.81) at −1.20 eV. Within 1.5 eV of the Fermi level it is lowest (0.007) at +0.65 eV.", "The remaining notes are on the crystal's structure and ground state.", "Spin–orbit coupling takes the ground state's density of states at the Fermi level from 0.60 to 0.43 per eV per atom. So large a change may come from a sharp peak, and is then unreliable."]}, "run_times": {"this_property": ["Our DFT code, r²SCAN+rVV10 single point with density of states (11 atoms, 180 k-points, 1,089-point k-mesh for the density of states): 93 s on 16 vCPUs (Intel Xeon)."]}}